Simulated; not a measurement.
{"series": "Diffusion of N along the Σ11 (113)[1-10] symmetric tilt boundary of metals", "what_changes": "the host", "about": "These values are gathered from the members' own records, and the series may have further members that aren't given here. A pair of members is compared in the methods that have both. The methods disagree on it if two put it in opposite orders, each by more than any stated margin, and it's otherwise too close to tell if one is within that margin. Signs are counted likewise. A percentage is null where the mean size is within the margin. Agreement between methods doesn't show that they're right.", "quantities": [{"quantity": "activation energy in the easiest direction, in eV", "methods_and_checks": [{"for": ["Al (fcc)", "Cu (fcc)", "Mo (bcc)", "Rh (fcc)", "Ag (fcc)", "W (bcc)", "Ir (fcc)", "Au (fcc)"], "about": "r²SCAN forms and saddles in the DFT code, from a learned potential's search, with the other methods as single points on those structures, scaled to their own lattices. They're at 0 K, with one defect in a small periodic cell. Each activation energy counts from the lowest state in its own cell, so a boundary that binds the mover can have a higher one than the crystal and still carry more. H, B, C, N and O were made to travel only as interstitials. This sort missed its lab check, of activation energies in metals. Differences between guests in one metal were off by 0.41 eV, or 148% of their measured size. Differences between metals' self-diffusion were off by 0.50 eV, or 54% of their measured size. Most guests' measurements are of the triple product, which includes segregation, and were compared with the route's top over the guest in the perfect crystal. The median of three of our higher-energy boundaries stood for a polycrystal. Each was taken in its easiest direction, though a real polycrystal needs the harder ones too."}, {"for": ["Co (fcc)"], "about": "Each activation energy counts from the lowest state in its own cell, so a boundary that binds the mover can have a higher one than the crystal and still carry more. H, B, C, N and O were made to travel only as interstitials. This sort missed its lab check, of activation energies in metals. Differences between guests in one metal were off by 0.41 eV, or 148% of their measured size. Differences between metals' self-diffusion were off by 0.50 eV, or 54% of their measured size. Most guests' measurements are of the triple product, which includes segregation, and were compared with the route's top over the guest in the perfect crystal. The median of three of our higher-energy boundaries stood for a polycrystal. Each was taken in its easiest direction, though a real polycrystal needs the harder ones too."}], "members": [{"member": "Al (fcc)", "r²SCAN": 0.7, "PBEsol": 0.61, "RPBE": 0.66}, {"member": "Co (fcc)"}, {"member": "Cu (fcc)", "r²SCAN": 0.99, "PBEsol": 1.01, "RPBE": 0.83}, {"member": "Mo (bcc)", "r²SCAN": 1.31, "PBEsol": 1.3, "RPBE": 1.16}, {"member": "Rh (fcc)", "r²SCAN": 0.93, "PBEsol": 1.02, "RPBE": 0.79}, {"member": "Ag (fcc)", "r²SCAN": 0.71, "PBEsol": 0.79, "RPBE": 0.53}, {"member": "W (bcc)", "r²SCAN": 1.18, "PBEsol": 1.17, "RPBE": 1.01}, {"member": "Ir (fcc)", "r²SCAN": 1.25, "PBEsol": 1.04, "RPBE": 1.05}, {"member": "Au (fcc)", "r²SCAN": 0.67, "PBEsol": 0.74, "RPBE": 0.54}]}, {"quantity": "segregation energy of the lowest state, in eV (negative where it's bound)", "methods_and_checks": [{"for": ["Al (fcc)", "Cu (fcc)", "Mo (bcc)", "Rh (fcc)", "Ag (fcc)", "W (bcc)", "Ir (fcc)", "Au (fcc)"], "about": "r²SCAN forms and saddles in the DFT code, from a learned potential's search, with the other methods as single points on those structures, scaled to their own lattices. They're at 0 K, with one defect in a small periodic cell. Each activation energy counts from the lowest state in its own cell, so a boundary that binds the mover can have a higher one than the crystal and still carry more. H, B, C, N and O were made to travel only as interstitials. This sort missed its lab check, of activation energies in metals. Differences between guests in one metal were off by 0.41 eV, or 148% of their measured size. Differences between metals' self-diffusion were off by 0.50 eV, or 54% of their measured size. Most guests' measurements are of the triple product, which includes segregation, and were compared with the route's top over the guest in the perfect crystal. The median of three of our higher-energy boundaries stood for a polycrystal. Each was taken in its easiest direction, though a real polycrystal needs the harder ones too."}, {"for": ["Co (fcc)"], "about": "Each activation energy counts from the lowest state in its own cell, so a boundary that binds the mover can have a higher one than the crystal and still carry more. H, B, C, N and O were made to travel only as interstitials. This sort missed its lab check, of activation energies in metals. Differences between guests in one metal were off by 0.41 eV, or 148% of their measured size. Differences between metals' self-diffusion were off by 0.50 eV, or 54% of their measured size. Most guests' measurements are of the triple product, which includes segregation, and were compared with the route's top over the guest in the perfect crystal. The median of three of our higher-energy boundaries stood for a polycrystal. Each was taken in its easiest direction, though a real polycrystal needs the harder ones too."}], "members": [{"member": "Al (fcc)", "r²SCAN": -0.16, "PBEsol": -0.11, "RPBE": -0.12}, {"member": "Co (fcc)"}, {"member": "Cu (fcc)", "r²SCAN": -0.6, "PBEsol": -0.62, "RPBE": -0.43}, {"member": "Mo (bcc)", "r²SCAN": -2.53, "PBEsol": -2.5, "RPBE": -2.27}, {"member": "Rh (fcc)", "r²SCAN": -0.52, "PBEsol": -0.48, "RPBE": -0.44}, {"member": "Ag (fcc)", "r²SCAN": -0.37, "PBEsol": -0.48, "RPBE": -0.26}, {"member": "W (bcc)", "r²SCAN": -2.96, "PBEsol": -2.91, "RPBE": -2.66}, {"member": "Ir (fcc)", "r²SCAN": -0.5, "PBEsol": -0.61, "RPBE": -0.43}, {"member": "Au (fcc)", "r²SCAN": -0.35, "PBEsol": -0.5, "RPBE": -0.26}]}, {"quantity": "activation energy in the easiest direction less the perfect crystal's, in eV", "methods_and_checks": [{"for": ["Al (fcc)", "Cu (fcc)", "Mo (bcc)", "Rh (fcc)", "Ag (fcc)", "W (bcc)", "Ir (fcc)", "Au (fcc)"], "about": "r²SCAN forms and saddles in the DFT code, from a learned potential's search, with the other methods as single points on those structures, scaled to their own lattices. They're at 0 K, with one defect in a small periodic cell. Each activation energy counts from the lowest state in its own cell, so a boundary that binds the mover can have a higher one than the crystal and still carry more. H, B, C, N and O were made to travel only as interstitials. This sort missed its lab check, of activation energies in metals. Differences between guests in one metal were off by 0.41 eV, or 148% of their measured size. Differences between metals' self-diffusion were off by 0.50 eV, or 54% of their measured size. Most guests' measurements are of the triple product, which includes segregation, and were compared with the route's top over the guest in the perfect crystal. The median of three of our higher-energy boundaries stood for a polycrystal. Each was taken in its easiest direction, though a real polycrystal needs the harder ones too."}, {"for": ["Co (fcc)"], "about": "Each activation energy counts from the lowest state in its own cell, so a boundary that binds the mover can have a higher one than the crystal and still carry more. H, B, C, N and O were made to travel only as interstitials. This sort missed its lab check, of activation energies in metals. Differences between guests in one metal were off by 0.41 eV, or 148% of their measured size. Differences between metals' self-diffusion were off by 0.50 eV, or 54% of their measured size. Most guests' measurements are of the triple product, which includes segregation, and were compared with the route's top over the guest in the perfect crystal. The median of three of our higher-energy boundaries stood for a polycrystal. Each was taken in its easiest direction, though a real polycrystal needs the harder ones too."}], "members": [{"member": "Al (fcc)", "r²SCAN": -0.36, "PBEsol": -0.29, "RPBE": -0.26}, {"member": "Co (fcc)"}, {"member": "Cu (fcc)", "r²SCAN": -0.09, "PBEsol": -0.07, "RPBE": -0.03}, {"member": "Mo (bcc)", "r²SCAN": 0.52, "PBEsol": 0.51, "RPBE": 0.47}, {"member": "Rh (fcc)", "r²SCAN": -0.3, "PBEsol": -0.37, "RPBE": -0.34}, {"member": "Ag (fcc)", "r²SCAN": 0.07, "PBEsol": 0.12, "RPBE": 0.03}, {"member": "W (bcc)", "r²SCAN": 0.36, "PBEsol": 0.41, "RPBE": 0.33}, {"member": "Ir (fcc)", "r²SCAN": -1.01, "PBEsol": -1.07, "RPBE": -0.96}, {"member": "Au (fcc)", "r²SCAN": -0.06, "PBEsol": 0.01, "RPBE": -0.11}]}, {"quantity": "activation energy of that mover's dilute flux in the easiest direction less the perfect crystal's, in eV (with the segregation energy counted)", "methods_and_checks": [{"for": ["Al (fcc)", "Cu (fcc)", "Mo (bcc)", "Rh (fcc)", "Ag (fcc)", "W (bcc)", "Ir (fcc)", "Au (fcc)"], "about": "r²SCAN forms and saddles in the DFT code, from a learned potential's search, with the other methods as single points on those structures, scaled to their own lattices. They're at 0 K, with one defect in a small periodic cell. Each activation energy counts from the lowest state in its own cell, so a boundary that binds the mover can have a higher one than the crystal and still carry more. H, B, C, N and O were made to travel only as interstitials. This sort missed its lab check, of activation energies in metals. Differences between guests in one metal were off by 0.41 eV, or 148% of their measured size. Differences between metals' self-diffusion were off by 0.50 eV, or 54% of their measured size. Most guests' measurements are of the triple product, which includes segregation, and were compared with the route's top over the guest in the perfect crystal. The median of three of our higher-energy boundaries stood for a polycrystal. Each was taken in its easiest direction, though a real polycrystal needs the harder ones too."}, {"for": ["Co (fcc)"], "about": "Each activation energy counts from the lowest state in its own cell, so a boundary that binds the mover can have a higher one than the crystal and still carry more. H, B, C, N and O were made to travel only as interstitials. This sort missed its lab check, of activation energies in metals. Differences between guests in one metal were off by 0.41 eV, or 148% of their measured size. Differences between metals' self-diffusion were off by 0.50 eV, or 54% of their measured size. Most guests' measurements are of the triple product, which includes segregation, and were compared with the route's top over the guest in the perfect crystal. The median of three of our higher-energy boundaries stood for a polycrystal. Each was taken in its easiest direction, though a real polycrystal needs the harder ones too."}], "members": [{"member": "Al (fcc)", "r²SCAN": -0.52, "PBEsol": -0.4, "RPBE": -0.38}, {"member": "Co (fcc)"}, {"member": "Cu (fcc)", "r²SCAN": -0.69, "PBEsol": -0.69, "RPBE": -0.47}, {"member": "Mo (bcc)", "r²SCAN": -2.01, "PBEsol": -1.98, "RPBE": -1.79}, {"member": "Rh (fcc)", "r²SCAN": -0.83, "PBEsol": -0.85, "RPBE": -0.78}, {"member": "Ag (fcc)", "r²SCAN": -0.29, "PBEsol": -0.36, "RPBE": -0.24}, {"member": "W (bcc)", "r²SCAN": -2.6, "PBEsol": -2.5, "RPBE": -2.33}, {"member": "Ir (fcc)", "r²SCAN": -1.51, "PBEsol": -1.68, "RPBE": -1.39}, {"member": "Au (fcc)", "r²SCAN": -0.41, "PBEsol": -0.49, "RPBE": -0.37}]}]}